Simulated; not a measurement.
{"property": "segregation of a dopant, solute or vacancy to a planar fault", "host": "GaAs", "host_structure": "zinc-blende", "fault": "extrinsic stacking fault on (1 1 1)", "guest": "interstitial He, neutral", "series": ["Interstitials at the extrinsic stacking fault on (1 1 1) in zinc-blende GaAs"], "definition": "A segregation energy is that of the cell with the guest at a site, less that with it at the reference, 9.4 Å from the fault's middle. A negative one means that the fault binds the guest. The record is for this charge alone, which needn't be the stable one.", "method": "r²SCAN in VASP 6.6.1, with plane waves and PAW, in a fixed periodic cell of 168 sites, in which the faults lie 23 Å apart and the guest 13.9 Å from its images. The learned potential PET-MAD, which knows no charge, relaxed 28 starts, in the empty spheres and bonds near the fault and far from it. r²SCAN relaxed every atom from 9 starts, among them the potential's lowest forms, shaken and without symmetry. It took the PAW files As, Ga and He, and our own optimiser moved the atoms. Any Bader charges are critic2's, on VASP's grid, and any moments are within the PAW spheres. The plane waves had a cutoff of 520 eV, with Gaussian smearing of 0.01 eV, and energies are taken to zero width. The k-mesh was 2×2×1, shifted off Γ. Each final structure was run with and without spin, unless it had closed shells and a gap of over 0.4 eV, and the lower state kept. HSE06 and PBEsol repeated the main sites as single points on r²SCAN's structures, at 520 and 520 eV. The structures were scaled by 1.002 for PBEsol, which brings the pure host to that functional's own volume. HSE06 began from r²SCAN's spin, at the one k-point (¼, ¼, ¼) and with a coarser grid for the orbitals, and its energies add r²SCAN's change from those to its own mesh and grid. There is no spin–orbit coupling, and no vibration or temperature. Neighbours are listed out to 3.00 Å, or to 1.22 times the nearest one's distance if that is more. The clean fault's and the perfect crystal's values are from smaller cells, with their own meshes and cutoffs.", "known_errors": "No segregation energy has been checked against a measurement. Wider or longer cells moved ten guests' energies by 0.003 eV (3%) on average, and at most by 0.019. A search with about three times the starts, and harder shakes, changed one of 32 cases drawn at random by over 0.01 eV: an interstitial H, by 0.08. None of those guests had a lone pair. Any checks and tests that are quoted were made in another program, our DFT code, on like cells. On 33 cases in semiconductors, the two programs' segregation energies differed on average by 0.005 eV (2%) in r²SCAN and 0.004 (2%) in HSE06, and at most by 0.04 of 1.5 eV.", "segregation_energy_on_the_lowest_site_found_in_or_beside_the_fault_eV": {"r2SCAN": -0.19, "HSE06": -0.189, "PBEsol": -0.173}, "agreement": "The methods agree on the sign. They span 0.017, or 9% of their mean size.", "sites": [{"height_ang": -0.41, "segregation_energy_eV": {"r2SCAN": 0.007, "HSE06": 0.006, "PBEsol": 0.01}, "r2SCAN": {"neighbours_ang": "4 Ga at 2.505, 3 As at 2.842, 3 As at 2.848", "bader_charge_e": -0.1, "gap_on_a_mesh_that_misses_the_band_edges_eV": 1.74}}, {"height_ang": 0.41, "segregation_energy_eV": {"r2SCAN": 0.188}, "r2SCAN": {"neighbours_ang": "4 As at 2.509, 5 Ga at 2.844, 1 Ga at 2.847", "bader_charge_e": -0.1, "gap_on_a_mesh_that_misses_the_band_edges_eV": 1.74}}, {"height_ang": 3.16, "segregation_energy_eV": {"r2SCAN": -0.19, "HSE06": -0.189, "PBEsol": -0.173}, "r2SCAN": {"neighbours_ang": "3 Ga at 2.608, 3 As at 2.719, 3 As at 3.013, 3 Ga at 3.175", "bader_charge_e": -0.1, "gap_on_a_mesh_that_misses_the_band_edges_eV": 1.74}}, {"height_ang": 9.43, "role": "the reference", "stands_at_eV": 0.0, "r2SCAN": {"neighbours_ang": "4 Ga at 2.503, 6 As at 2.845", "bader_charge_e": -0.1, "gap_on_a_mesh_that_misses_the_band_edges_eV": 1.74}}, {"height_ang": -9.44, "segregation_energy_eV": {"r2SCAN": 0.182}, "r2SCAN": {"neighbours_ang": "4 As at 2.509, 6 Ga at 2.844", "bader_charge_e": -0.1, "gap_on_a_mesh_that_misses_the_band_edges_eV": 1.74}}, {"height_ang": -10.25, "segregation_energy_eV": {"r2SCAN": 0.0}, "r2SCAN": {"neighbours_ang": "3 Ga at 2.503, 1 Ga at 2.506, 6 As at 2.845", "bader_charge_e": -0.1, "gap_on_a_mesh_that_misses_the_band_edges_eV": 1.74}}], "relaxation_volume_at_the_reference_from_the_cell's_pressure_r2SCAN_ang3": 4.1, "clean_fault_r2SCAN": {"energy_mJ_per_m2": 49.5, "expansion_along_the_normal_ang": 0.04, "volume_for_each_site_ang3": 22.85}, "perfect_crystal_r2SCAN": {"space_group": "F-43m (216)", "unstrained_cell_to_which_the_indices_refer": {"a_ang": 5.672, "b_ang": 5.672, "c_ang": 5.672, "alpha": 90.0, "beta": 90.0, "gamma": 90.0}, "bulk_modulus_at_fixed_shape_and_sites_GPa": 74, "unstrained_gap_on_its_own_denser_mesh_eV": 0.98}, "structures_r2SCAN": {"about": "The atoms are those nearest the guest, in Å from it, with z along the fault's normal.", "cell_ang": [[12.032, -6.947, 0.0], [0.0, 13.893, 0.0], [0.0, 0.0, 22.962]], "at_a_height_of_3.16_ang": ["He 0.000 0.000 0.000", "Ga 2.040 -1.178 -1.117", "Ga -2.041 -1.179 -1.118", "Ga 0.000 2.357 -1.118", "As -2.036 -1.175 1.367", "As 2.035 -1.175 1.368", "As 0.000 2.350 1.367", "As 2.004 1.157 -1.929", "As 0.000 -2.315 -1.928", "As -2.004 1.157 -1.929", "Ga 0.000 -2.313 2.175", "Ga 2.004 1.157 2.174", "Ga -2.004 1.158 2.173"], "at_the_reference": ["He 0.000 0.000 0.000", "Ga 0.000 -2.356 -0.837", "Ga -2.042 1.181 -0.838", "Ga 0.000 0.002 2.504", "Ga 2.044 1.181 -0.837", "As -0.001 -2.321 1.642", "As 2.011 1.163 1.641", "As -2.012 1.162 1.641", "As 2.012 -1.160 -1.646", "As -2.012 -1.160 -1.647", "As 0.000 2.323 -1.646"]}, "run_times": ["r²SCAN relaxation of the perfect crystal, in VASP (2 atoms): 119 s on 16 vCPUs (AMD EPYC).", "r²SCAN relaxation of a fault, with single points of it and of the perfect crystal, in VASP (14 atoms): 444 s on 32 vCPUs (AMD EPYC).", "a search of a guest's sites and forms on the learned potential PET-MAD (168 atoms): 185 s on 16 vCPUs (AMD EPYC).", "r²SCAN runs of the wide cell without a guest, in VASP, 2 runs (168 atoms): 712 to 2,397 s each on 32 vCPUs (AMD EPYC).", "r²SCAN relaxation and single point of a guest at one site, in VASP, 9 runs (169 atoms): 1,649 to 2,666 s each on 32 vCPUs (AMD EPYC, Intel Xeon).", "HSE06 single points on r²SCAN's structures, in VASP, 3 runs (169 atoms): 2,277 to 2,957 s each on 32 vCPUs (AMD EPYC, Intel Xeon).", "PBEsol search for the perfect crystal's volume, in VASP (2 atoms): 22 s on 16 vCPUs (Intel Xeon).", "PBEsol single points on r²SCAN's structures, in VASP, 3 runs (169 atoms): 338 to 402 s each on 32 vCPUs (AMD EPYC)."]}